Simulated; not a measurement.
{"series": "Selective deposition: Mo(CO)₆ [hexacarbonylmolybdenum] on a layer of Et₂S [diethyl sulfide] on each surface", "what_changes": "the surface", "about": "These values are gathered from the members' own records, and the series may have further members that aren't given here. A pair of members is compared in the methods that have both. The methods disagree on it if two put it in opposite orders, each by more than any stated margin, and it's otherwise too close to tell if one is within that margin. Signs are counted likewise. A percentage is null where the mean size is within the margin. Agreement between methods doesn't show that they're right.", "quantities": [{"quantity": "the whole precursor's adsorption energy on the full layer, in eV", "methods_and_checks": ["Plane-wave PAW DFT on slabs in the DFT code. Learned potentials proposed the structures, r²SCAN+rVV10 converged them, and any other method is a single point on those. Energies have no zero-point terms. Each member has the fastest of its searched reactions, by transition-state theory at 250 °C and 10 Pa, so the sort can change along the series. A product can fall back until its by-product leaves, or until a further step uses it up, which is assumed to take a second. An H atom that splits off an arriving molecule on a metal is assumed not to return. The layer is one packing in a small periodic cell, on an ideal slab, and a missing molecule repeats in every cell. A real layer has a range of gaps, and boundaries and dirt, and can spread aside to make room. A co-reactant can also change it, as by hydrolysing a silane's remaining ligands. So these numbers don't say whether a real film grows. No barrier in a layer has been checked against a measurement. Forty cases on layers were searched again, from another seed and with twice the effort. In r²SCAN+rVV10, 76 bound states moved by 0.06 eV on average (5% of the binding), and three were lower by 0.2 to 0.9 eV. 126 reactions' tops moved by 0.15 eV (13% of their mean distance from the gas's level): 12 were lower by 0.2 to 1.3 eV, and 14 higher by 0.2 to 1.0. So the fastest rate at 250 °C moved over a hundredfold on 17 of 75 faces. Both searches share their potentials and their rules for sites, and can miss the same path. These are calculated steps on ideal slabs, and no forecast of whether or where a film grows, even where the methods agree. A rule that we built on such steps called 22 of 50 published cases of selective deposition rightly (44%), where always saying “no selectivity” gets 25."], "members": [{"member": "bare Mo(110)", "r²SCAN+rVV10": -0.62, "rev-vdW-DF2": -0.49, "optB88-vdW": -0.66}, {"member": "bare TiN(100)", "r²SCAN+rVV10": -0.93, "rev-vdW-DF2": -0.84, "optB88-vdW": -1.12}]}, {"quantity": "the energy of the fastest reaction's top on the full layer, from the reactants, in eV", "methods_and_checks": ["Plane-wave PAW DFT on slabs in the DFT code. Learned potentials proposed the structures, r²SCAN+rVV10 converged them, and any other method is a single point on those. Energies have no zero-point terms. Each member has the fastest of its searched reactions, by transition-state theory at 250 °C and 10 Pa, so the sort can change along the series. A product can fall back until its by-product leaves, or until a further step uses it up, which is assumed to take a second. An H atom that splits off an arriving molecule on a metal is assumed not to return. The layer is one packing in a small periodic cell, on an ideal slab, and a missing molecule repeats in every cell. A real layer has a range of gaps, and boundaries and dirt, and can spread aside to make room. A co-reactant can also change it, as by hydrolysing a silane's remaining ligands. So these numbers don't say whether a real film grows. No barrier in a layer has been checked against a measurement. Forty cases on layers were searched again, from another seed and with twice the effort. In r²SCAN+rVV10, 76 bound states moved by 0.06 eV on average (5% of the binding), and three were lower by 0.2 to 0.9 eV. 126 reactions' tops moved by 0.15 eV (13% of their mean distance from the gas's level): 12 were lower by 0.2 to 1.3 eV, and 14 higher by 0.2 to 1.0. So the fastest rate at 250 °C moved over a hundredfold on 17 of 75 faces. Both searches share their potentials and their rules for sites, and can miss the same path. These are calculated steps on ideal slabs, and no forecast of whether or where a film grows, even where the methods agree. A rule that we built on such steps called 22 of 50 published cases of selective deposition rightly (44%), where always saying “no selectivity” gets 25."], "members": [{"member": "bare Mo(110)", "note": "[C₂H₅S]* + Mo(CO)₆ → [C₂H₅S]Mo(CO)₅* + CO, where the inhibitor's group is in square brackets. Its top is a constrained structure, and no saddle.", "r²SCAN+rVV10": 0.35, "rev-vdW-DF2": 0.66, "optB88-vdW": 0.55}, {"member": "bare TiN(100)", "note": "[C₂H₅S]* + Mo(CO)₆ → [C₂H₅S]Mo(CO)₅* + CO, where the inhibitor's group is in square brackets. Somewhere on its path other bonds changed too, or an inhibitor was pushed up.", "r²SCAN+rVV10": 0.31, "rev-vdW-DF2": 0.52, "optB88-vdW": 0.2}]}, {"quantity": "the whole precursor's adsorption energy on the layer with one molecule missing, in eV", "methods_and_checks": ["Plane-wave PAW DFT on slabs in the DFT code. Learned potentials proposed the structures, r²SCAN+rVV10 converged them, and any other method is a single point on those. Energies have no zero-point terms. Each member has the fastest of its searched reactions, by transition-state theory at 250 °C and 10 Pa, so the sort can change along the series. A product can fall back until its by-product leaves, or until a further step uses it up, which is assumed to take a second. An H atom that splits off an arriving molecule on a metal is assumed not to return. The layer is one packing in a small periodic cell, on an ideal slab, and a missing molecule repeats in every cell. A real layer has a range of gaps, and boundaries and dirt, and can spread aside to make room. A co-reactant can also change it, as by hydrolysing a silane's remaining ligands. So these numbers don't say whether a real film grows. No barrier in a layer has been checked against a measurement. Forty cases on layers were searched again, from another seed and with twice the effort. In r²SCAN+rVV10, 76 bound states moved by 0.06 eV on average (5% of the binding), and three were lower by 0.2 to 0.9 eV. 126 reactions' tops moved by 0.15 eV (13% of their mean distance from the gas's level): 12 were lower by 0.2 to 1.3 eV, and 14 higher by 0.2 to 1.0. So the fastest rate at 250 °C moved over a hundredfold on 17 of 75 faces. Both searches share their potentials and their rules for sites, and can miss the same path. These are calculated steps on ideal slabs, and no forecast of whether or where a film grows, even where the methods agree. A rule that we built on such steps called 22 of 50 published cases of selective deposition rightly (44%), where always saying “no selectivity” gets 25."], "members": [{"member": "bare Mo(110)", "rev-vdW-DF2": -3.54, "optB88-vdW": -3.39}, {"member": "bare TiN(100)", "r²SCAN+rVV10": -1.23, "rev-vdW-DF2": -0.78, "optB88-vdW": -1.05}]}]}